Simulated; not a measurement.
{"formula": "CaTa2F11", "space_group": "Ibam", "property": "band gap", "method": {"name": "HSE06, without phonons or spin–orbit coupling", "program": "dft", "known_error": "In our tests HSE06 and r²SCAN disagreed on which magnets are half-metals, as on Co₂MnSi and Co₂FeSi, and we have no test of one spin's gap against measurement."}, "notes": ["HSE06 exaggerates a metal's splitting of the spins, and can make a half-metal of one that really has no such gap, or no moments.", "The calculation keeps the crystal's symmetry, so it could miss a gap that needs orbitals or charges to order, or atoms to pair.", "Spin–orbit coupling, which is left out, can open a gap in a partly filled 4d or 5d shell.", "An atomic sphere holds only a third to three quarters of a 4d or 5d ion's spin.", "The remaining notes are on the crystal's structure and ground state.", "Without a U, r²SCAN can turn an insulating oxide or halide with moments into a metal.", "r²SCAN can give a metal moments that are too large, or that the real one lacks, and can choose the wrong order."], "caution": "The crystal's structure or ground state is in some doubt; see the notes after the results.", "values": {"band_gap_eV": 0.0, "gap_of_one_spin_eV": 8.03, "sizes_of_the_largest_moments_within_atomic_spheres_μB": {"Ta": 0.2}}, "structure": {"cell": {"a": 7.634, "b": 9.83, "c": 10.589}, "sites": [["Ca", "4a", 0, 0, 0.25], ["Ta", "8j", 0.135, 0.3192, 0], ["F", "4d", 0.5, 0, 0], ["F", "8j", 0.133, 0.7166, 0], ["F", "16k", 0.098, 0.1866, 0.1338], ["F", "16k", 0.2403, 0.0753, 0.3731]], "relaxed_in": "r²SCAN", "starting_structure": "a guess, made by putting other elements into a known structure and scaling its cell"}, "ground_state": {"method": "r²SCAN", "program": "dft", "energy_above_hull_meV_per_atom": 47, "band_gap_eV": 0.0, "band_gap_with_spin_orbit_eV": 0.0, "magnetic_order": "ferromagnetic", "kind_of_order_is_decided_in_this_method": false}, "notes_on_the_results": {"notes": ["The bands touch, cross or nearly do, so any gap is under 0.05 eV.", "The band edges aren't followed once the gap has closed, so how far the bands overlap or have crossed is unknown.", "It is a half-metal in HSE06: the minority spin has a gap of 8.03 eV, with the Fermi level about 6.9 eV above the gap's lower edge.", "In r²SCAN it is a half-metal too.", "The remaining notes are on the crystal's structure and ground state.", "The magnetic order is undecided, since the lowest states are too close to rank with confidence."]}, "run_times": {"this_property": ["HSE06 single point with band energies (28 atoms, 45 k-points, bands at 8 k-points, spin-polarised): 1.8 min on 16 vCPUs (AMD EPYC).", "HSE06 single point with band energies (28 atoms, 45 k-points, bands at 8 k-points, spin-polarised): 94 s on 32 vCPUs (AMD EPYC).", "PBEsol+U single point, 2 runs (28 atoms, 2×2×2 k-mesh, spin-polarised): 11 to 14 s each on 4 vCPUs (AMD EPYC).", "PBEsol+U search for the lowest filling of the orbitals (28 atoms, 2×2×2 k-mesh, spin-polarised, light settings): 2.1 min on 4 vCPUs (AMD EPYC).", "Together these used 89 vCPU-minutes."]}}